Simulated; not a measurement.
{"film": "amorphous In–Ga–Zn oxide (In:Ga:Zn = 3:1:1)", "defect": "one added O", "series": "Added O atoms in amorphous In–Ga–Zn oxide (In:Ga:Zn = 3:1:1), from site to site", "method": "Plane-wave PAW DFT in our DFT code, at the one k-point (¼, ¼, ¼) and at the film's own fixed lattice. r²SCAN found the structures, with the middle of a smooth cutoff at 330 eV in the searches and then at 540 eV. HSE06, DD-PBE0 and HISS are single points at those structures, at 510 eV. DD-PBE0 has 1/ε∞ = 0.26 of exact exchange, by the film's calculated ε∞, and HISS is a double range-separated hybrid. An even number of electrons was relaxed without spin, and then tested for a lower magnetic state in r²SCAN, but in the hybrids only at a peroxide's saddles with a narrow gap. \"HSE06, relaxed\" is no single point, but has each structure converged again in HSE06. At each charge DFT relaxed starting structures about the site. Where a first round of those gave a form of the wanted sort, with an even number of electrons, a learned potential proposed more. The lowest form of that sort was taken, which needn't be the lowest in the cell. Where hops were searched, it then settled, step by step, into any lower minimum that it reaches with its charge kept, either over less than 0.2 eV or, if that minimum is no hop away, by a way no higher than its lowest hop. The film wasn't annealed about it. At −2 the added O is an oxide ion like the rest, and is taken to be the one that is left over when all O are matched to the perfect film's sites by the least movement. At 0 two O are bonded, as a peroxide. The first starts lay within about 3.5 Å of the chosen O, and were followed wherever they relaxed to. The charge −1, which has one hole within 4.2 Å of the added O, was searched from their forms. A single hole counts as trapped if two atoms have at least 0.45 of its spin in r²SCAN, by Hirshfeld's moments. r²SCAN tends to spread a hole, and to distort the film too little about it. It may find none where a hybrid would, and the hybrids' single points may bind one too weakly. That, or a missed form, would make the correlation energy U too low. So a hole was also relaxed in HSE06 directly, with the metals pushed back from one O near the defect, and the spin set there. It began from r²SCAN's lowest minimum, or from the form with no hole, and r²SCAN's starts may include its result. In \"HSE06, relaxed\", levels and comparisons between sites take the lower of the two forms, unless that hole went over 4.2 Å away. Where it's over 0.1 eV the lower, those comparisons leave out the other methods' values that involve this charge, as a film's means always do. They leave out those values in every method where HSE06's hole didn't stay at the defect, and r²SCAN's lies over 0.2 eV above one that spread or went elsewhere. A hop moves the defect by over 1.5 Å, or changes which anions are bonded to each other. It keeps its charge all the way, and in r²SCAN has a barrier back of at least 0.15 eV. Ways on which the charge leaves for a band weren't aimed at, and don't count. An oxide ion often moves by pushing on the next, so any O within 3 Å of it may make that move. But where the spare's own place moves no more than 1.5 Å, it's called a rearrangement, and isn't ranked among the ion's hops. A peroxide's paths were searched without spin, so a lower one on which its two holes part would be missed. A hop's barrier is r²SCAN's highest saddle over the start, with no zero-point energy or correction for images. Where it has several, those within 0.1 eV of that one were tested too, and some lower ones, as where its prefactor is large. So was every saddle at which a peroxide's bond is over 1.6 Å long, or shared with a third O, as the hybrids raise those. Its rate adds the waiting time over any of them that lengthens the wait by a quarter or more in some method. An untested one may still be the slowest. A rate is along that one way, and counts no time in any minimum but the start. A hop's end may fall further. A single hop may be undone, so these aren't the activation energies of diffusion. Climbing-image nudged elastic bands (NEBs) ran towards the likeliest neighbouring minima. A saddle was sought at each hump, and any that converged was relaxed down both sides, until saddles, or NEBs with no hump, joined the two ends, or a few rounds had run. The lowest hops found are given, with each sort of end in turn. Rates are from harmonic transition-state theory with quantum modes and no thermal expansion, times Skodje and Truhlar's tunnelling factor for a parabolic barrier. A prefactor is one saddle's rate divided by exp(−barrier/kT), so it includes the zero-point energy, which the barrier leaves out. Every method's rate has r²SCAN's prefactor, in which any other mode within 15 cm⁻¹ of zero counts as 15. The modes are the whole cell's, at the lower cutoff. Structures and charges are r²SCAN's. A way that was still unjoined after a few rounds of NEBs was dropped, unless those put it under every joined hop, in which case more were run. In, Ga and Zn count as bonded to O, F or N within 2.65, 2.35 and 2.5 Å, and to Cl within 0.35 more. Two anions are bonded within 2.1 Å, or 2.3 with Cl. A metal's count of O leaves out an added O₂. Its bond to O is broken or made if it passes that length by 0.15 Å on both sides.", "film's_making": "The film is modelled by 8 cubic, periodic and stoichiometric cells of 168 atoms, with no surface and no hydrogen of their own. A learned potential cooled each from a melt, at 10 K/ps from 1,900 to 700 K, at no pressure. r²SCAN relaxed the cells to zero pressure, though a cube keeps a shear stress of about 1 GPa, and aged them: it put a vacancy (neutral, and +2) or a proton at each O, or a hydride beside each metal atom, relaxed, undid that and relaxed again, and kept any form that was over 0.04 eV lower with no O–O or metal–metal bond. A wider search can still find lower ones. A sputtered or ALD film isn't made so, and its structure may differ.", "known_errors": "At 14 sites of seven such defects in two compositions, r²SCAN's search was repeated with about twice the starts and paths. Two, of F and Cl in an O's place, found lower starts and hadn't ended. Of the others' 14 lowest barriers, eight stayed within 0.05 eV, and six fell, by 3 to 23%, so a lower hop is often missed. Converged again in cells four times as large, in r²SCAN at the lower cutoff, 13 barriers moved by 0.06 eV (root mean square; 4% of their mean), and one of them by about 20%. Another, which moves 26 atoms, didn't converge there. At the same structures, 94 r²SCAN barriers, none of them O₂'s, differed in VASP by 0.05 eV (root mean square; 4% of their mean), and the oxide ion's by 9%. Against the RPA at the same structures, 131 barriers of F, Cl, N₂ and the oxide ion differed by 8% in r²SCAN, 4% in HSE06, 5% in DD-PBE0 and 14% in HISS (root mean squares, over their mean of 1.3 eV). But 31 of a peroxide were on average 5% under the RPA's in r²SCAN, and 28% over it in HSE06, 33% in DD-PBE0 and 55% in HISS. These defects' prefactors weren't tested, and nor was the harmonic approximation.", "lab_check": "We know of no measured barrier or rate that is surely this defect's, so these values are unchecked.", "cell": {"atoms": "In42 Ga14 Zn14 O98", "side_Å": 13.07, "film's_density_g/cm³": 6.27}, "site": "cell 5, site 126, an O that was chosen at random, apart from its cell's others", "charges": [{"charge": "−2", "start": {"it_is": "an oxide ion", "its_anions": [{"atom": "O", "its_metals_(and_how_many_O_each_has)": "Ga at 1.88 Å (5 O), In at 2.04 Å (5 O), In at 2.14 Å (6 O)", "Bader_charge_e": -1.3}]}, "other_charges'_lowest_forms,_with_electrons_at_the_conduction_edge": {"0": {"away_Å": 6.0, "over_this_start,_with_that_move_but_no_barrier_eV": {"r²SCAN": 1.5, "HSE06": 1.87, "DD-PBE0": 2.57, "HISS": 2.91, "HSE06, relaxed": 1.92}}, "−1": {"away_Å": 0.1, "over_this_start,_with_that_move_but_no_barrier_eV": {"r²SCAN": 0.87, "HSE06": 1.18, "DD-PBE0": 1.53, "HISS": 1.61, "HSE06, relaxed": 1.2}}}, "search": "22 relaxations at neighbouring places, 10 NEBs and 12 saddles, some of which may be the same", "hops": [{"hop": "the spare oxide ion moves on", "the_spare's_place_moves,_whichever_O_takes_it,_by_Å": 4.49, "saddles_on_the_way": 1, "film's_change": {"furthest_move": "O by 1.84 Å", "move_over_0.5_Å": "6 O", "bonds_broken": "4 In–O, 2 Ga–O and 1 Zn–O", "bonds_made": "4 In–O"}, "saddle": {"its_unstable_mode_moves_most": "O", "moving_O's_metals": "Ga at 1.80 Å (4 O), In at 2.45 Å (6 O), In at 2.57 Å (6 O)", "atoms_within_3.5_Å_of_the_moving_O_xyz": "O 0.00 0.00 0.00; Ga 1.39 -0.86 -0.75; In 0.56 -0.97 2.18; In -1.47 -0.92 -1.90; In 0.00 2.02 1.74; O -2.72 -0.28 -0.18; O 1.32 -2.34 0.59; O 1.55 1.56 -1.79; O 2.31 0.12 1.69; O 0.67 -1.81 -2.18; O -1.12 2.77 0.06; O -1.21 -2.07 1.79; O -0.45 0.60 3.12; In 2.95 1.43 0.14; In -2.81 1.69 -0.82; O 1.56 2.94 0.66; O 3.17 -0.47 -1.13; Ga -2.89 -1.26 1.46", "imaginary_wavenumber_cm⁻¹": 132}, "end": {"it_is": "an oxide ion", "its_anions": [{"atom": "O", "its_metals_(and_how_many_O_each_has)": "In at 2.08 Å (5 O), In at 2.12 Å (5 O), In at 2.16 Å (6 O)", "Bader_charge_e": -1.29}]}, "end_over_the_start_eV": {"r²SCAN": 0.56, "HSE06": 0.66, "DD-PBE0": 0.67, "HISS": 0.78, "HSE06, relaxed": 0.65}, "barrier_eV": {"r²SCAN": 0.91, "HSE06": 1.08, "DD-PBE0": 1.09, "HISS": 1.27, "HSE06, relaxed": 1.08}, "barrier's_range_across_methods": {"eV": 0.36, "percent_of_their_mean": 33}, "repeats": [{"method": "Exact exchange with RPA correlation in our DFT code, on r²SCAN's orbitals, with a screening cutoff of 200 eV and at the same k-point and structures. The program warns of so coarse a mesh, but in one InGaZnO₄ cell a 2×2×2 one moved a level and two barriers of vacancies or H by under 0.01 eV (about 1% of a barrier).", "barrier_eV": 1.07}], "zero-point_change_eV": -0.07, "rates": {"100 °C": {"prefactor_THz": 100.0, "log10_of_the_rate_per_second": {"r²SCAN": 1.7, "HSE06": -0.5, "DD-PBE0": -0.7, "HISS": -3.2, "HSE06, relaxed": -0.6}, "range_in_decades": 4.9}, "250 °C": {"prefactor_THz": 78.0, "log10_of_the_rate_per_second": {"r²SCAN": 5.1, "HSE06": 3.5, "DD-PBE0": 3.4, "HISS": 1.6, "HSE06, relaxed": 3.5}, "range_in_decades": 3.5}, "400 °C": {"prefactor_THz": 70.0, "log10_of_the_rate_per_second": {"r²SCAN": 7.0, "HSE06": 5.8, "DD-PBE0": 5.7, "HISS": 4.3, "HSE06, relaxed": 5.7}, "range_in_decades": 2.7}}}, {"hop": "the spare oxide ion moves on", "the_spare's_place_moves,_whichever_O_takes_it,_by_Å": 4.9, "saddles_on_the_way": 3, "film's_change": {"furthest_move": "O by 2.75 Å", "move_over_0.5_Å": "4 O and 1 Ga", "bonds_broken": "2 In–O, 2 Ga–O and 1 Zn–O", "bonds_made": "4 In–O and 1 Zn–O"}, "saddle": {"its_unstable_mode_moves_most": "O", "moving_O's_metals": "Ga at 1.79 Å (4 O), In at 2.13 Å (6 O)", "atoms_within_3.5_Å_of_the_moving_O_xyz": "O 0.00 0.00 0.00; Ga -1.25 -0.74 1.04; In 1.68 -0.25 1.29; O 0.03 -1.31 2.33; O 0.31 0.91 -2.52; O 2.59 1.09 -0.31; O -2.26 0.59 1.83; O 2.51 -1.68 -0.12; Ga 2.09 0.65 -2.09; O 1.30 1.55 2.38; O -0.33 -2.34 -2.16; O -2.08 -2.38 0.77; In 1.56 2.80 0.71; In 1.09 -3.06 -0.67; In -1.06 2.34 -2.12; In -0.85 1.88 2.83", "imaginary_wavenumber_cm⁻¹": 71}, "end": {"it_is": "an oxide ion", "its_anions": [{"atom": "O", "its_metals_(and_how_many_O_each_has)": "Ga at 1.86 Å (4 O), In at 2.15 Å (6 O), In at 2.26 Å (6 O), In at 2.26 Å (6 O)", "Bader_charge_e": -1.33}]}, "end_over_the_start_eV": {"r²SCAN": 0.39, "HSE06": 0.37, "DD-PBE0": 0.36, "HISS": 0.28, "HSE06, relaxed": 0.37}, "barrier_eV": {"r²SCAN": 0.95, "HSE06": 0.98, "DD-PBE0": 0.98, "HSE06, relaxed": 0.99}, "barrier's_range_across_methods": {"eV": 0.03, "percent_of_their_mean": 4}, "zero-point_change_eV": 0.02, "other_saddles_that_slow_it": [{"over_r²SCAN's_highest_eV": {"r²SCAN": -0.04, "HSE06": 0.04, "DD-PBE0": 0.05, "HISS": 0.13}, "imaginary_wavenumber_cm⁻¹": 52, "zero-point_change_eV": -0.03, "prefactor_THz": {"100 °C": 24.0, "250 °C": 22.0, "400 °C": 22.0}}], "rates": {"100 °C": {"prefactor_THz": 0.85, "log10_of_the_rate_per_second": {"r²SCAN": -0.9, "HSE06": -1.4, "DD-PBE0": -1.3, "HISS": -1.4, "HSE06, relaxed": -1.5}, "range_in_decades": 0.5}, "250 °C": {"prefactor_THz": 0.95, "log10_of_the_rate_per_second": {"r²SCAN": 2.8, "HSE06": 2.5, "DD-PBE0": 2.5, "HISS": 2.5, "HSE06, relaxed": 2.4}, "range_in_decades": 0.4}, "400 °C": {"prefactor_THz": 0.99, "log10_of_the_rate_per_second": {"r²SCAN": 4.9, "HSE06": 4.6, "DD-PBE0": 4.6, "HISS": 4.7, "HSE06, relaxed": 4.6}, "range_in_decades": 0.3}}, "notes": ["Its rates count the other saddle given too, while the barrier and the prefactor beside them are those of r²SCAN's highest alone. A height over it is from single points at both saddles, as the search left them, with spin tested only at a narrow gap. Relaxed HSE06 takes HSE06's."]}], "barriers_of_the_other_hops_that_were_found,_in_r²SCAN_at_the_lower_cutoff_eV": [1.05, 1.3, 1.58, 1.8, 2.42], "notes": ["In r²SCAN, another charge's lowest form lies under the top of every hop that was found, so it may sooner change its charge. Doing so in place may take more."]}, {"charge": "0", "start": {"it_is": "a peroxide ion", "bonds": ["O–O at 1.460 Å"], "its_anions": [{"atom": "O", "its_metals_(and_how_many_O_each_has)": "Ga at 2.08 Å (5 O), In at 2.11 Å (6 O)", "Bader_charge_e": -0.68}, {"atom": "O", "its_metals_(and_how_many_O_each_has)": "In at 2.18 Å (6 O), In at 2.24 Å (6 O), In at 2.43 Å (5 O)", "Bader_charge_e": -0.71}]}, "other_charges'_lowest_forms,_with_electrons_at_the_conduction_edge": {"−1": {"away_Å": 6.1, "over_this_start,_with_that_move_but_no_barrier_eV": {"r²SCAN": -0.63, "HSE06": -0.69, "DD-PBE0": -1.04, "HISS": -1.31, "HSE06, relaxed": -0.72}}, "−2": {"away_Å": 6.0, "over_this_start,_with_that_move_but_no_barrier_eV": {"r²SCAN": -1.5, "HSE06": -1.87, "DD-PBE0": -2.57, "HISS": -2.91, "HSE06, relaxed": -1.92}}}, "search": "36 relaxations at neighbouring places, 18 NEBs and 23 saddles, some of which may be the same", "hops": [{"hop": "the O–O bond passes to another pair of O", "saddles_on_the_way": 2, "film's_change": {"furthest_move": "O by 2.96 Å", "move_over_0.5_Å": "3 O and 1 Zn", "bonds_broken": "3 In–O, 1 Ga–O and 1 Zn–O", "bonds_made": "4 In–O and 1 Ga–O"}, "saddle": {"its_unstable_mode_moves_most": "O", "bonds": ["O–O at 1.877 Å", "O–O at 2.063 Å"], "its_anions": [{"atom": "O", "its_metals_(and_how_many_O_each_has)": "In at 2.10 Å (7 O), In at 2.19 Å (6 O), In at 2.21 Å (6 O)", "Bader_charge_e": -0.97}, {"atom": "O", "its_metals_(and_how_many_O_each_has)": "In at 2.18 Å (7 O), In at 2.19 Å (6 O), Ga at 2.19 Å (5 O), In at 2.33 Å (6 O)", "Bader_charge_e": -1.13}, {"atom": "O", "its_metals_(and_how_many_O_each_has)": "In at 2.12 Å (6 O), In at 2.41 Å (7 O), In at 2.51 Å (7 O)", "Bader_charge_e": -0.7}], "moving_O's_metals": "In at 2.12 Å (6 O), In at 2.41 Å (7 O), In at 2.51 Å (7 O)", "atoms_within_3.5_Å_of_the_moving_O_xyz": "O 0.00 0.00 0.00; O -1.15 0.84 1.23; O 1.15 -1.13 -1.29; In -0.26 -1.08 1.80; In -2.23 0.74 -0.57; In 0.90 0.85 -2.18; In 0.46 2.35 1.37; O -1.09 1.61 -2.08; O 1.13 2.51 -0.78; O -1.98 -1.21 -1.75; O 1.70 -1.75 1.72; O -0.61 -2.97 0.94; O 1.18 0.86 2.83; In 1.53 -2.99 0.06; In -0.21 -2.26 -2.57", "imaginary_wavenumber_cm⁻¹": 296}, "end": {"it_is": "a peroxide ion", "bonds": ["O–O at 1.569 Å"], "its_anions": [{"atom": "O", "its_metals_(and_how_many_O_each_has)": "In at 2.24 Å (7 O), In at 2.25 Å (5 O)", "Bader_charge_e": -0.72}, {"atom": "O", "its_metals_(and_how_many_O_each_has)": "In at 2.14 Å (5 O), In at 2.20 Å (6 O), In at 2.21 Å (7 O)", "Bader_charge_e": -0.76}]}, "end_over_the_start_eV": {"r²SCAN": 0.59, "HSE06": 0.61, "DD-PBE0": 0.61, "HISS": 0.58, "HSE06, relaxed": 0.62}, "barrier_eV": {"r²SCAN": 1.09, "HSE06": 1.46, "DD-PBE0": 1.49, "HISS": 1.72, "HSE06, relaxed": 1.47}, "barrier's_range_across_methods": {"eV": 0.63, "percent_of_their_mean": 44}, "repeats": [{"method": "Exact exchange with RPA correlation in our DFT code, on r²SCAN's orbitals, with a screening cutoff of 200 eV and at the same k-point and structures. The program warns of so coarse a mesh, but in one InGaZnO₄ cell a 2×2×2 one moved a level and two barriers of vacancies or H by under 0.01 eV (about 1% of a barrier).", "barrier_eV": 1.09}], "zero-point_change_eV": -0.04, "rates": {"100 °C": {"prefactor_THz": 41.0, "log10_of_the_rate_per_second": {"r²SCAN": -1.1, "HSE06": -6.2, "DD-PBE0": -6.5, "HISS": -9.6, "HSE06, relaxed": -6.2}, "range_in_decades": 8.5}, "250 °C": {"prefactor_THz": 34.0, "log10_of_the_rate_per_second": {"r²SCAN": 3.1, "HSE06": -0.6, "DD-PBE0": -0.8, "HISS": -3.0, "HSE06, relaxed": -0.6}, "range_in_decades": 6.1}, "400 °C": {"prefactor_THz": 31.0, "log10_of_the_rate_per_second": {"r²SCAN": 5.4, "HSE06": 2.5, "DD-PBE0": 2.3, "HISS": 0.6, "HSE06, relaxed": 2.5}, "range_in_decades": 4.7}}}], "barriers_of_the_other_hops_that_were_found,_in_r²SCAN_at_the_lower_cutoff_eV": [1.25, 1.29, 1.36, 1.68, 1.75, 2.06, 2.46], "notes": ["In r²SCAN, HSE06, DD-PBE0, HISS and relaxed HSE06, another charge's lowest form lies under the top of every hop that was found, so it may sooner change its charge in a film that has free electrons. Doing so in place may take more."]}], "note_on_the_runs": "A run of rough relaxations has up to four, with the time of all and the steps of the longest.", "run_times": ["rough r²SCAN relaxations of a search, in our DFT code, 15 runs (169 atoms): 402 to 2,702 s each on 4 vCPUs (AMD EPYC, Intel Xeon).", "rough r²SCAN bands, with their saddles and descents, in our DFT code, 28 runs (169 atoms): 516 to 2,771 s each on 4 vCPUs (AMD EPYC, Intel Xeon).", "r²SCAN saddle search and single point, in our DFT code, 3 runs (169 atoms): 188 to 447 s each on 8 vCPUs (AMD EPYC).", "single points in HSE06, DD-PBE0, HISS, with the search for lower states, in our DFT code, 6 runs (169 atoms): 727 to 1,635 s each on 16 vCPUs (AMD EPYC, Intel Xeon).", "HSE06 saddle search and single point, in our DFT code, 3 runs (169 atoms): 609 to 967 s each on 16 vCPUs (AMD EPYC).", "r²SCAN relaxation and single point, in our DFT code, 3 runs (169 atoms): 155 to 652 s each on 8 vCPUs (AMD EPYC, Intel Xeon).", "HSE06 relaxation and single point, in our DFT code, 3 runs (169 atoms): 393 to 584 s each on 16 vCPUs (AMD EPYC).", "the whole cell's rough r²SCAN force constants, by finite differences, in our DFT code, 7 runs (169 atoms): 187 to 225 s each on one H100.", "single point with r²SCAN, then the RPA, in our DFT code, 4 runs (169 atoms): 97 to 100 s each on one H100.", "single points in r²SCAN, HSE06, DD-PBE0, HISS, with the search for lower states, in our DFT code, 3 runs (169 atoms): 40 to 64 s each on one H100."]}